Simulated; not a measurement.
{"series": "Adsorption of ammonia and the methylamines on fluorinated monoclinic HfO₂(-111), with 18.3 F per nm²", "what_changes": "the number of methyl groups", "about": "These values are gathered from the members' own records, and the series may have further members that aren't given here. A pair of members is compared in the methods that have both. The methods disagree on it if two put it in opposite orders, each by more than any stated margin, and it's otherwise too close to tell if one is within that margin. Signs are counted likewise. A percentage is null where the mean size is within the margin. Agreement between methods doesn't show that they're right.", "quantities": [{"quantity": "adsorption energy, in eV", "methods_and_checks": ["Plane-wave PAW DFT, with one adsorbate in a periodic slab's cell. A learned potential proposed the poses, r²SCAN+rVV10 relaxed the best, and the other functionals took its lowest structure, which they relaxed again on metals and left as it was elsewhere, so another form may be lower in them. Each value is for the lowest structure found in which the adsorbate stays whole, counted from the clean slab and the free adsorbate, and is negative for binding. A member that reacted in every start, or in effect in its lowest structure, is missing. Reactions weren't searched for and no barrier was calculated, so a member with no remark on a lower product may be only metastable too. Members can also differ in their cell, as each one's coverage shows, and unlike surfaces in their slab's thickness and in how fully they're ended."], "members": [{"member": "NH3", "note": "0.8 per nm²; N bonded to the surface's Hf at 2.36 Å, hydrogen-bonded, with 1 Hf–F bond of the slab opened; counted from a metastable form of the clean slab; its class is unchecked against measurements", "r²SCAN+rVV10": -1.42, "rev-vdW-DF2": -1.23, "RPBE-D3": -1.08, "HSE06-D3": -1.43, "ωB97M-V": -1.42}, {"member": "MeNH2", "note": "0.8 per nm²; N bonded to the surface's Hf at 2.36 Å, hydrogen-bonded, with 1 Hf–F bond of the slab opened; counted from a metastable form of the clean slab; its class is unchecked against measurements", "r²SCAN+rVV10": -1.65, "rev-vdW-DF2": -1.42, "RPBE-D3": -1.29, "HSE06-D3": -1.63, "ωB97M-V": -1.65}, {"member": "HNMe2", "note": "0.8 per nm²; N bonded to the surface's Hf at 2.47 Å, with 1 Hf–F bond of the slab opened; counted from a metastable form of the clean slab; its class is unchecked against measurements", "r²SCAN+rVV10": -1.43, "rev-vdW-DF2": -1.17, "RPBE-D3": -1.04, "HSE06-D3": -1.4, "ωB97M-V": -1.46}, {"member": "NMe3", "note": "0.8 per nm²; N bonded to the surface's Hf at 2.44 Å, with 5 Hf–F bonds of the slab opened; counted from a metastable form of the clean slab; its class is unchecked against measurements", "r²SCAN+rVV10": -1.17, "rev-vdW-DF2": -0.88, "RPBE-D3": -0.63, "HSE06-D3": -1.15, "ωB97M-V": -1.29}], "agreement": {"margin": 0.05, "all methods": {"on_each_member's_sign": {"agree": 4, "disagree": 0}, "on_each_pair's_order": {"agree": 5, "disagree": 0, "too_close_to_tell": 1}}, "rev-vdW-DF2 against r²SCAN+rVV10": {"on_each_member's_sign": {"agree": 4, "disagree": 0}, "on_each_pair's_order": {"agree": 5, "disagree": 0, "too_close_to_tell": 1}, "mean_difference": 0.242, "mean_absolute_difference_as_percent_of_the_mean_size": 17.1, "mean_absolute_difference_in_changes_between_members_as_percent_of_their_mean_size": 22.8}, "RPBE-D3 against r²SCAN+rVV10": {"on_each_member's_sign": {"agree": 4, "disagree": 0}, "on_each_pair's_order": {"agree": 5, "disagree": 0, "too_close_to_tell": 1}, "mean_difference": 0.407, "mean_absolute_difference_as_percent_of_the_mean_size": 28.7, "mean_absolute_difference_in_changes_between_members_as_percent_of_their_mean_size": 43.4}, "HSE06-D3 against r²SCAN+rVV10": {"on_each_member's_sign": {"agree": 4, "disagree": 0}, "on_each_pair's_order": {"agree": 5, "disagree": 0, "too_close_to_tell": 1}, "mean_difference": 0.015, "mean_absolute_difference_as_percent_of_the_mean_size": 1.4, "mean_absolute_difference_in_changes_between_members_as_percent_of_their_mean_size": 8.3}, "ωB97M-V against r²SCAN+rVV10": {"on_each_member's_sign": {"agree": 4, "disagree": 0}, "on_each_pair's_order": {"agree": 5, "disagree": 0, "too_close_to_tell": 1}, "mean_difference": -0.0375, "mean_absolute_difference_as_percent_of_the_mean_size": 2.6, "mean_absolute_difference_in_changes_between_members_as_percent_of_their_mean_size": 26.9}}}]}